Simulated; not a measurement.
{"property": "binding of a point defect to a dislocation", "host": "Ag", "host_structure": "fcc", "dislocation": "1/2⟨110⟩ edge dislocation", "burgers_vector": "1/2⟨110⟩, 2.87 Å long", "line": "⟨112⟩", "glide_plane": "{111}", "defect": "Os in place of Ag", "series": ["Substitutes for Ag, and its vacancy, at the 1/2⟨110⟩ edge dislocation in Ag, by defect", "Os in place of Ag at the dislocations of Ag, by dislocation", "Substitutional Os at the 1/2⟨110⟩ edge dislocation in fcc elements, by host"], "definition": "The defect's energy in the perfect crystal less that at its best place found at the core, each over the same cell without it, so that a positive value means attraction. The defect is defined by the atoms added and removed, and may take any shape.", "cell": "A periodic cell of 744 atoms, 9.9 Å long along the line, has two straight dislocations of opposite sign. Each lies 25 Å from the nearest other, and the cell was strained to cancel its mean normal stresses across the line, which leaves shear stresses of up to 0.5 GPa. Like dislocations repeat every 45 Å on a glide plane, which makes a split or spread core narrower than a lone one. One dislocation takes the defect.", "method": "Plane-wave PAW DFT in our DFT code, at 0 K, with no vibrations or spin–orbit coupling. Every run has a cutoff of 330 eV (the middle of its fade, and below the program's default for many elements), with our DFT code's larger frozen core for Ag, and Gaussian smearing of 0.25 eV. PBEsol relaxed the structures, at its own lattice. The values in r²SCAN and RPBE are single points on those, scaled to each one's own volume. Each supercell's energy follows our DFT code's search for lower electronic states, magnetic ones included. The reference is a perfect supercell of 288 atoms with the same length along the line. Forces are under 0.02 eV/Å, with the atoms over 11 Å across the line from the defect held, on a 1×1×2 k-mesh that is shifted by a quarter step. Half-shifted meshes of 2×2×6 and 3×3×6 in the two cells, run from the same moments with no new search, change PBEsol's binding by -0.10 eV, which is added to each method's value. They also decide between places within 0.08 eV.", "search": "At the core the learned potential PET-MAD made 39 relaxations, from unlike sites and from random leaps. DFT relaxed 6 structures: the lowest of those and some sites picked for their strain or bonding. The perfect crystal was searched likewise, with 1 in DFT.", "known_errors": "This kind of calculation narrowly missed its check against measurements. r²SCAN gave 9 of 13 bindings within a factor of 1.5 (median error 18%), while H in Al, N in Fe, O in Ta and Ag in Al were 36 to 70% too weak. Differences between like cases had 13 of 16 signs right, but a median error of 53%, where 50% was allowed. That covers only the hosts Al, Fe, Ni, Cu, Ag, Ta and W. In a test with embedded-atom potentials, this cell bound a vacancy 16% more strongly in Al and 26% more strongly in Cu than a cell over twice as wide. In 5 DFT repeats, a line at least half as long again changed the binding by 0.015 eV (3%) on average. In 11 random cases, a search twice as wide and from another seed changed none by over 0.03 eV (3%). On nine bindings in Al, Cu, Mo and W, eight of them in smaller cells, r²SCAN in VASP differed by 0.012 eV (2%) on average, and by at most 0.035 eV (9%). On 27 in Al, Nb and Ta it differed by 0.029 eV (4%) on average, and most for Fe, whose moments differed too: by 0.12 eV (14%) in Ta, and by 0.23 eV in Nb, where our DFT code found no binding. In 58 tests of r²SCAN, PBEsol and RPBE on small cells, these settings gave forces within 0.5% of those at 600 eV with the default cores.", "binding_energy_eV": {"PBEsol": 0.03, "r²SCAN": 0.0, "RPBE": 0.01}, "agreement": "At least one is within 0.03 eV of zero, so the sign is unsure. They span 0.03 eV, or 225% of their mean size.", "by_place": {"about": "PBEsol's binding at each unlike place that it relaxed, on the relaxations' mesh, plus the finer meshes' change of the best place's binding. So the other rows can be 0.1 eV off.", "columns": ["x from the core's middle (Å)", "y", "the clean site's volume (% over the crystal's)", "nearest atoms", "binding (eV)"], "rows": [[-5.5, -3.2, -2.1, "12 Ag at 2.76–2.85 Å", 0.03], [-4.1, -3.3, -1.9, "12 Ag at 2.75–2.87 Å", 0.02], [-2.8, -5.6, -1.3, "12 Ag at 2.77–2.87 Å", 0.01], [18.1, -0.4, 0.0, "12 Ag at 2.82–2.84 Å", -0.01, "between the dislocations"], [-5.4, -0.9, -2.0, "11 Ag at 2.71–2.87 Å", -0.06], [-6.2, 1.6, 5.7, "12 Ag at 2.75–3.19 Å", -0.23]]}, "structures_in_PBEsol": {"about": "Of the main states. Atoms are given in Å from the guest, with z along the line, and at the core y normal to {111}. The crystal's nearest neighbours are 2.87 Å apart. A Löwdin charge depends on its basis, and suits only a comparison of the two places.", "clean_core": {"atoms_unlike_the_crystal's_by_common_neighbour_analysis_in_4.96_ang_of_line": {"hcp": 12, "other": 9}}, "at_the_core": {"ang_from_the_core's_middle": 6.4, "side": "the extra half-plane's (compressed)", "clean_site's_Voronoi_volume_percent_over_the_crystal's": -2.1, "nearest_atoms": "12 Ag at 2.76–2.85 Å", "ang_off_its_site": 0.0, "host_atoms_that_moved_over_0.3_bonds": 0, "Lowdin_charge_e": -0.46, "moment_added_to_the_cell_muB": 0.0, "atoms": ["Os 0.00 0.00 0.00", "Ag 2.76 -0.02 -0.07", "Ag -2.76 0.10 0.07", "Ag 1.38 -0.01 2.42", "Ag -1.38 0.04 -2.42", "Ag -1.42 -2.29 -0.78", "Ag 1.43 2.32 0.73", "Ag -1.27 2.37 0.88", "Ag 1.35 -2.35 -0.83", "Ag 1.37 -0.03 -2.49", "Ag -0.04 -2.32 1.65", "Ag 0.08 2.32 -1.65", "Ag -1.37 0.04 2.50", "Ag -2.65 2.49 -1.54", "Ag 2.76 -2.40 1.63", "Ag -2.84 -2.26 1.72", "Ag -0.04 -2.36 -3.31", "Ag 0.08 2.37 3.31", "Ag 2.81 2.38 -1.82"]}, "in_the_perfect_crystal": {"nearest_atoms": "12 Ag at 2.82–2.83 Å", "ang_off_its_site": 0.0, "host_atoms_that_moved_over_0.3_bonds": 0, "Lowdin_charge_e": -0.45, "moment_added_to_the_cell_muB": 0.0, "atoms": ["Os 0.00 0.00 0.00", "Ag 0.00 2.31 -1.63", "Ag 0.00 -2.31 1.63", "Ag -2.83 0.00 0.00", "Ag 2.83 0.00 0.00", "Ag 1.41 -2.31 -0.83", "Ag -1.41 2.31 0.83", "Ag 1.42 2.31 0.82", "Ag -1.42 -2.31 -0.82", "Ag 1.41 0.00 -2.46", "Ag -1.41 0.00 2.46", "Ag -1.42 0.00 -2.45", "Ag 1.42 0.00 2.45", "Ag 2.88 -2.35 1.66", "Ag -2.88 2.35 -1.66", "Ag -2.87 -2.35 1.66", "Ag 2.87 2.35 -1.66", "Ag 0.00 -2.35 -3.33", "Ag 0.00 2.35 3.33"]}}, "run_times": ["PBEsol relaxation of the host alone in the dipole's cell, with a search for lower electronic states, in our DFT code (744 atoms): 207 s on one H200.", "a search of a defect's sites and shapes, with the learned potential PET-MAD, 2 runs (288 to 744 atoms): 118 to 166 s each on 16 vCPUs (AMD EPYC, Intel Xeon).", "PBEsol relaxation of the defect in the dipole's cell, with a search for lower electronic states, in our DFT code, 6 runs (744 atoms): 249 to 272 s each on one H100.", "PBEsol single point of the host alone in the dipole's cell, on a finer mesh, in our DFT code (744 atoms): 96 s on one H200.", "PBEsol single point of the defect in the dipole's cell, on a finer mesh, in our DFT code, 3 runs (744 atoms): 153 to 161 s each on one H100.", "r²SCAN single point of the defect in the dipole's cell, with a search for lower electronic states, in our DFT code (744 atoms): 553 s on one H100.", "r²SCAN single point of the host alone in the dipole's cell, with a search for lower electronic states, in our DFT code (744 atoms): 300 s on one H100.", "RPBE single point of the defect in the dipole's cell, with a search for lower electronic states, in our DFT code (744 atoms): 339 s on one H100.", "RPBE single point of the host alone in the dipole's cell, with a search for lower electronic states, in our DFT code (744 atoms): 197 s on one H200.", "PBEsol relaxation of the host alone in the perfect supercell, with a search for lower electronic states, in our DFT code (288 atoms): 394 s on 32 vCPUs (AMD EPYC).", "PBEsol relaxation of the defect in the perfect supercell, with a search for lower electronic states, in our DFT code (288 atoms): 43 s on one H100.", "PBEsol single point of the host alone in the perfect supercell, on a finer mesh, in our DFT code (288 atoms): 27 s on one H200.", "PBEsol single point of the defect in the perfect supercell, on a finer mesh, in our DFT code (288 atoms): 38 s on one H100.", "r²SCAN single point of the defect in the perfect supercell, with a search for lower electronic states, in our DFT code (288 atoms): 60 s on one H100.", "r²SCAN single point of the host alone in the perfect supercell, with a search for lower electronic states, in our DFT code (288 atoms): 821 s on 32 vCPUs (AMD EPYC).", "RPBE single point of the defect in the perfect supercell, with a search for lower electronic states, in our DFT code (288 atoms): 34 s on one H100.", "RPBE single point of the host alone in the perfect supercell, with a search for lower electronic states, in our DFT code (288 atoms): 510 s on 32 vCPUs (AMD EPYC)."]}